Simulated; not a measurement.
{"formula": "BaSrZnAs2", "space_group": "Cmc2_1", "property": "band gap", "method": {"name": "HSE06, without phonons or spin–orbit coupling, but for the values that name the coupling", "program": "dft", "known_error": "In our tests on 150 semiconductors to which it gave 1 to 4 eV, HSE06 missed the measured gap by 0.3 eV on average, and was up to about 1 eV too narrow in ionic ones."}, "values": {"band_gap_eV": 1.14, "gap_type": "direct", "valence_top_at": "Γ", "conduction_bottom_at": "Γ", "least_direct_gap_eV": 1.14, "band_gap_with_spin_orbit_eV": 1.1}, "structure": {"cell": {"a": 4.407, "b": 17.105, "c": 7.53}, "sites": [["Ba", "4a", 0, 0.2059, 0], ["Sr", "4a", 0, 0.0292, 0.3151], ["Zn", "4a", 0, 0.4111, 0.1651], ["As", "4a", 0, 0.1594, 0.5867], ["As", "4a", 0, 0.4416, 0.5227]], "relaxed_in": "r²SCAN+rVV10", "starting_structure": "a guess, made by putting other elements into another crystal's structure, and relaxing or resizing it with learned potentials"}, "ground_state": {"method": "r²SCAN+rVV10", "program": "dft", "energy_above_hull_meV_per_atom": 0, "band_gap_eV": 0.82, "magnetic_order": "none"}, "notes_on_the_results": {"notes": ["The gap with spin–orbit coupling is HSE06's, less the 0.04 eV that the coupling takes from the gap in r²SCAN on this structure."]}, "run_times": {"this_property": ["HSE06 single point (10 atoms, 48 k-points): 20 s on 16 vCPUs (AMD EPYC).", "r²SCAN single point, 2 runs (10 atoms): 12 s (45 k-points) and 23 s (160 k-points) on 4 vCPUs (AMD EPYC).", "r²SCAN single point with band energies (10 atoms, 80 k-points, bands at 83 k-points): 16 s on 16 vCPUs (AMD EPYC).", "r²SCAN single point with band energies (10 atoms, 80 k-points, bands at 4 k-points): 13 s on 4 vCPUs (AMD EPYC).", "r²SCAN+SOC single point with band energies (10 atoms, 48 k-points, with a search for the band edges over many further k-points): 52 s on 16 vCPUs (AMD EPYC).", "Together these used 27 vCPU-minutes.", "Of these, the runs added for a study of the band edges with spin–orbit coupling (methods run: r²SCAN, r²SCAN+SOC) used 21 vCPU-minutes.", "A calculation may also rest on runs that weren't added for it."]}}